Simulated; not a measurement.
{"formula": "CaPd6Bi", "space_group": "P4/mmm", "property": "orbital make-up of the electronic states", "method": {"name": "r²SCAN, with Löwdin's projections of the states", "program": "our DFT code", "known_error": "In our tests on 61 crystals, our DFT code and VASP agreed within 0.05 eV on a centre and 1 point on a share nine times in ten, but another choice of orbitals often changes a share by 10 to 60% of itself, and typically moves a centre by 0.1 eV, or by 0.3 for an early metal's d and 0.7 for a metal's p."}, "notes": ["Our DFT code projects the states on free atoms' orbitals, made orthogonal by Löwdin's method, and our own script averages over energy, so counts and shares are approximate.", "A shell's centre is the mean energy of the middle 80% of its filled states, over all its element's atoms, and its marks are the means around their 10% and 90% points. Its count includes its share of the bonds, so a formally empty shell has one too.", "Energies are from the Fermi level, and states are counted down to −12 eV, or −17 for Bi 6s and Bi 6p. A shell may have gaps between its marks, so its centre is a mean and needn't be a level. Weight in a distant band can pull a mark far out, and the centre too.", "Densities of states are of both spins, and are converged to about 5%, except beside narrow peaks and in dips. Those at the Fermi level are averaged over about 0.1 eV, so beside a steep edge they take in its tail.", "The rest of the states lies in shells that aren't named, such as most elements' outer s, or in no orbital, as between the atoms. Most metals' empty p shells aren't projected on, so their neighbours' counts and shares take in part of that weight.", "The empty d shell of Ca is projected on for the shares, and not for the counts.", "The d shell of Ca is wide enough to take in part of the neighbours' states, so its weight at the Fermi level can be too high.", "These states are calculated without spin–orbit coupling, which would split Bi 6p."], "caution": "The crystal's structure or ground state is in some doubt; see the notes after the results.", "values": {"filled_shells": {"Pd 4d": {"electrons_per_atom": 9.4, "centre_eV": -2.59, "lower_mark_eV": -4.2, "upper_mark_eV": -1.1}, "Bi 6s": {"electrons_per_atom": 1.7, "centre_eV": -11.34, "lower_mark_eV": -12.5, "upper_mark_eV": -2.2}, "Bi 6p": {"electrons_per_atom": 2.9, "centre_eV": -4.75, "lower_mark_eV": -5.9, "upper_mark_eV": -1.7}}, "states_at_the_fermi_level_per_eV_per_atom": 0.25, "mean_states_per_eV_per_atom_in_ranges_from_the_fermi_level": {"−1.5 to 0 eV": 1.02, "−0.3 to 0 eV": 0.33, "0 to 0.3 eV": 0.3, "0 to 1.5 eV": 0.36}, "shares_at_the_fermi_level_percent": {"Pd 4d": 45, "Bi 6p": 15, "Ca 3d": 4, "Bi 6s": 1, "the rest": 35}, "states_at_the_fermi_level_per_eV_per_atom_of_its_element": {"Ca 3d": 0.089, "Pd 4d": 0.15, "Bi 6s": 0.018, "Bi 6p": 0.3}}, "structure": {"cell": {"a": 5.736, "c": 4.147}, "sites": [["Ca", "1a", 0, 0, 0], ["Pd", "2f", 0, 0.5, 0], ["Pd", "4k", 0.2516, 0.2516, 0.5], ["Bi", "1c", 0.5, 0.5, 0]], "relaxed_in": "r²SCAN", "starting_structure": "a guess, made by putting other elements into another crystal's structure, and relaxing or resizing it with learned potentials"}, "ground_state": {"method": "r²SCAN", "program": "our DFT code", "energy_above_hull_meV_per_atom": 16, "magnetic_order": "none"}, "notes_on_the_results": {"notes": ["Within 1.5 eV of the Fermi level the density of states, per eV and atom and averaged over about 0.1 eV, is highest (2.22) at −1.45 eV. Within 1.5 eV of the Fermi level it is lowest (0.21) at +1.35 eV.", "The remaining notes are on the crystal's structure and ground state.", "The crystal lies 16 meV per atom above another structure of this formula, one from our own calculations in space group Fm-3m."]}, "run_times": {"this_property": ["Our DFT code, r²SCAN single point with density of states, 2 runs (8 atoms, 324 k-points, 2,304-point k-mesh for the density of states): 15 to 19 s each on 16 vCPUs (AMD EPYC).", "Of these, the runs added for the analysis of the shells (methods run: r²SCAN) used 4.0 vCPU-minutes.", "Of these, the runs added for the analysis of the Fermi level (methods run: r²SCAN) used 5.1 vCPU-minutes.", "A calculation may also rest on runs that weren't added for it."]}}